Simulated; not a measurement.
{"series": "Core-level shifts of the host's atoms around an interstitial guest in monoclinic HfO₂", "what_changes": "the guest and the charge, and with them at times the shape or the kind of site", "about": "These values are gathered from the members' own records, and the series may have further members that aren't given here. A pair of members is compared in the methods that have both. The methods disagree on it if two put it in opposite orders, each by more than any stated margin, and it's otherwise too close to tell if one is within that margin. Signs are counted likewise. A percentage is null where the mean size is within the margin. Agreement between methods doesn't show that they're right.", "quantities": [{"quantity": "the O 1s shift of any O that is bonded to H, or else of the defect's own O, or else of the one whose bonds it changes most, or if our count of bonds finds none, of the one within 5.5 Å that has the largest initial-state shift, against its own site in the perfect crystal (or, if it's on none, the mean of the sites), in eV", "methods_and_checks": ["Each is a ΔSCF shift in VASP, with a whole core hole, on r²SCAN's structure in a cell of 144 sites, and is positive for a higher binding energy. A small v is a vacancy. This method missed its lab check: r²SCAN's shifts of hosts' atoms were a mean 56% off those measured for the same bonds at surfaces, at interfaces and in films, mostly too large at charged defects and too small at neutral ones, and its shifts of guests were 89% off. That of Si–H in silicon had the wrong sign, and no metal's line was checked."], "members": [{"member": "Ag_i(+1)", "note": "The O is on or near a site of its own, 2.1 Å from the nearest part of the defect, and has 3 Hf at 2.12 to 2.19 Å and 1 Ag at 2.13 Å.", "r²SCAN": 0.35, "HSE06": 0.38, "PBEsol": 0.38}, {"member": "Ag_i(+3)", "note": "The O is on or near a site of its own, 2.0 Å from the nearest part of the defect, and has 1 Ag at 1.97 Å and 3 Hf at 2.16 to 2.25 Å.", "r²SCAN": 1.49, "HSE06": 1.66, "PBEsol": 1.45}, {"member": "Au_i(+1)", "note": "The O is on or near a site of its own, 2.1 Å from the nearest part of the defect, and has 1 Au at 2.07 Å and 3 Hf at 2.15 to 2.22 Å.", "r²SCAN": 0.72, "HSE06": 0.75, "PBEsol": 0.74}, {"member": "Au_i(+3)", "note": "The O is on or near a site of its own, 2.0 Å from the nearest part of the defect, and has 1 Au at 1.99 Å and 3 Hf at 2.17 to 2.28 Å.", "r²SCAN": 1.83, "HSE06": 1.94, "PBEsol": 1.79}, {"member": "B_i(+1)", "note": "The O is on or near a site of its own, 1.4 Å from the nearest part of the defect, and has 1 B at 1.41 Å and 3 Hf at 2.15 to 2.30 Å.", "r²SCAN": 2.06, "HSE06": 2.11, "PBEsol": 2.0}, {"member": "B_i(+3)", "note": "The O is on or near a site of its own, 1.4 Å from the nearest part of the defect, and has 1 B at 1.43 Å and 3 Hf at 2.18 to 2.32 Å.", "r²SCAN": 2.26, "HSE06": 2.29, "PBEsol": 2.15}, {"member": "B_i(-1)", "note": "The O is on or near a site of its own, 1.4 Å from the nearest part of the defect, and has 1 B at 1.41 Å and 3 Hf at 2.12 to 2.27 Å.", "r²SCAN": 1.56, "HSE06": 1.56, "PBEsol": 1.56}, {"member": "C_i(+2)", "note": "The O is on or near a site of its own, 1.3 Å from the nearest part of the defect, and has 1 C at 1.32 Å and 3 Hf at 2.25 to 2.49 Å.", "r²SCAN": 3.59, "HSE06": 3.69, "PBEsol": 3.43}, {"member": "C_i(+4)", "note": "The O is on or near a site of its own, 1.4 Å from the nearest part of the defect, and has 1 C at 1.39 Å and 3 Hf at 2.22 to 2.81 Å.", "r²SCAN": 3.02, "HSE06": 3.06, "PBEsol": 2.87}, {"member": "Co_i(-1)", "note": "The O is on or near a site of its own, 1.9 Å from the nearest part of the defect, and has 1 Co at 1.88 Å and 3 Hf at 2.07 to 2.18 Å. Another O shifts the other way, by -0.64 eV in r²SCAN.", "r²SCAN": 0.48, "HSE06": 0.44, "PBEsol": 0.53}, {"member": "Cu_i(+1)", "note": "The O is on or near a site of its own, 1.9 Å from the nearest part of the defect, and has 1 Cu at 1.91 Å and 3 Hf at 2.11 to 2.20 Å.", "r²SCAN": 0.81, "HSE06": 0.8, "PBEsol": 0.84}, {"member": "Cu_i(+3)", "note": "The O is on or near a site of its own, 1.8 Å from the nearest part of the defect, and has 1 Cu at 1.83 Å and 3 Hf at 2.18 to 2.24 Å. With the hole the lowest empty level lies only 0.16 eV in r²SCAN and 0.12 eV in PBEsol above the highest filled one, at this k-point. So some charge may have fallen towards that hole, or another final state may lie close by, and this shift is less sure.", "r²SCAN": 1.52, "HSE06": 1.74, "PBEsol": 1.44}, {"member": "Cu_i(-1)", "note": "The O is on or near a site of its own, 2.0 Å from the nearest part of the defect, and has 1 Cu at 1.95 Å and 3 Hf at 2.14 to 2.18 Å. Another O's initial-state shift in r²SCAN is the other way, -0.50 eV against this one's +0.43.", "r²SCAN": 0.2, "HSE06": 0.2, "PBEsol": 0.21}, {"member": "F_i(-1)", "note": "The O is on or near a site of its own, 2.2 Å from the nearest part of the defect, and has 3 Hf at 2.06 to 2.11 Å, 1 F at 2.25 Å and 2 O at 2.47 to 2.64 Å. It was chosen for its initial-state shift.", "r²SCAN": -0.61, "HSE06": -0.6, "PBEsol": -0.56}, {"member": "H_i(+1)", "note": "The O is on or near a site of its own, 1.0 Å from the nearest part of the defect, and has 1 H at 0.98 Å and 3 Hf at 2.18 to 2.28 Å.", "r²SCAN": 2.54, "HSE06": 2.58, "PBEsol": 2.35}, {"member": "H_i(-1)", "note": "The O is on or near a site of its own, 2.2 Å from the nearest part of the defect, and has 4 Hf at 2.09 to 2.30 Å. It was chosen for its initial-state shift.", "r²SCAN": -0.56, "HSE06": -0.58, "PBEsol": -0.52}, {"member": "Ir_i(+1)", "note": "The O is on or near a site of its own, 2.1 Å from the nearest part of the defect, and has 1 Ir at 2.06 Å and 3 Hf at 2.11 to 2.24 Å.", "r²SCAN": 0.94, "HSE06": 0.97, "PBEsol": 0.99}, {"member": "Ir_i(+3)", "note": "The O is on or near a site of its own, 2.0 Å from the nearest part of the defect, and has 1 Ir at 2.05 Å and 3 Hf at 2.13 to 2.22 Å.", "r²SCAN": 1.5, "HSE06": 1.58, "PBEsol": 1.5}, {"member": "Ir_i(-1)", "note": "The O is on or near a site of its own, 2.0 Å from the nearest part of the defect, and has 1 Ir at 2.00 Å and 3 Hf at 2.13 to 2.21 Å. Another O's initial-state shift in r²SCAN is the other way, -0.57 eV against this one's +0.75.", "r²SCAN": 0.52, "HSE06": 0.53, "PBEsol": 0.61}, {"member": "Li_i(+1)", "note": "The O is on or near a site of its own, 1.8 Å from the nearest part of the defect, and has 1 Li at 1.81 Å and 3 Hf at 2.11 to 2.16 Å.", "r²SCAN": 0.45, "HSE06": 0.47, "PBEsol": 0.44}, {"member": "N_i(+1)", "note": "The O is on or near a site of its own, 1.5 Å from the nearest part of the defect, and has 1 N at 1.47 Å and 3 Hf at 2.13 to 2.36 Å.", "r²SCAN": 2.39, "HSE06": 2.45, "PBEsol": 2.34}, {"member": "N_i(-1)", "note": "The O is on or near a site of its own, 1.5 Å from the nearest part of the defect, and has 1 N at 1.51 Å and 3 Hf at 2.20 to 2.30 Å. The site of O that holds N and O is of kind 2 of 2, which has 3 Hf at 2.04 to 2.14 Å in the perfect crystal.", "r²SCAN": 1.16, "HSE06": 1.14, "PBEsol": 1.23}, {"member": "Ni_i(+2)", "note": "The O is on or near a site of its own, 1.9 Å from the nearest part of the defect, and has 1 Ni at 1.85 Å and 3 Hf at 2.14 to 2.20 Å.", "r²SCAN": 1.19, "HSE06": 1.23, "PBEsol": 1.19}, {"member": "Ni_i(0)", "note": "The O is on or near a site of its own, 1.9 Å from the nearest part of the defect, and has 1 Ni at 1.87 Å and 3 Hf at 2.09 to 2.21 Å.", "r²SCAN": 0.75, "HSE06": 0.73, "PBEsol": 0.78}, {"member": "Rh_i(+1)", "note": "The O is on or near a site of its own, 2.0 Å from the nearest part of the defect, and has 1 Rh at 2.04 Å and 3 Hf at 2.10 to 2.21 Å.", "r²SCAN": 0.77, "HSE06": 0.8, "PBEsol": 0.82}, {"member": "Rh_i(+3)", "note": "The O is on or near a site of its own, 2.0 Å from the nearest part of the defect, and has 1 Rh at 2.02 Å and 3 Hf at 2.13 to 2.22 Å.", "r²SCAN": 1.38, "HSE06": 1.47, "PBEsol": 1.37}, {"member": "Rh_i(-1)", "note": "The O is on or near a site of its own, 2.0 Å from the nearest part of the defect, and has 1 Rh at 2.02 Å and 3 Hf at 2.10 to 2.19 Å. Another O's initial-state shift in r²SCAN is the other way, -0.50 eV against this one's +0.50.", "r²SCAN": 0.23, "HSE06": 0.24, "PBEsol": 0.32}, {"member": "Ru_i(0)", "note": "The O is on or near a site of its own, 2.1 Å from the nearest part of the defect, and has 1 Ru at 2.08 Å and 3 Hf at 2.08 to 2.21 Å.", "r²SCAN": 0.45, "HSE06": 0.45, "PBEsol": 0.54}, {"member": "Ta_i(+1)", "note": "The O is on or near a site of its own, 2.1 Å from the nearest part of the defect, and has 1 Ta at 2.08 Å and 3 Hf at 2.12 to 2.19 Å.", "r²SCAN": 0.72, "HSE06": 0.73, "PBEsol": 0.79}, {"member": "Ta_i(+3)", "note": "The O is on or near a site of its own, 2.3 Å from the nearest part of the defect, and has 3 Hf at 2.18 to 2.24 Å, 1 Ta at 2.25 Å and 1 O at 2.62 Å. In the search for starts, another spin was too close to this closed shell to tell which is lower.", "r²SCAN": 0.81, "HSE06": 0.83, "PBEsol": 0.81}, {"member": "Ta_i(-1)", "note": "The O is on or near a site of its own, 2.2 Å from the nearest part of the defect, and has 3 Hf at 2.10 to 2.18 Å and 1 Ta at 2.20 Å. Another O's initial-state shift in r²SCAN is the other way, -0.42 eV against this one's +0.37.", "r²SCAN": 0.18, "HSE06": 0.16, "PBEsol": 0.28}, {"member": "Ti_i(+2)", "note": "The O is on or near a site of its own, 1.9 Å from the nearest part of the defect, and has 1 Ti at 1.93 Å and 3 Hf at 2.16 to 2.25 Å. In the search for starts, another spin was too close to this closed shell to tell which is lower.", "r²SCAN": 1.05, "HSE06": 1.05, "PBEsol": 1.06}, {"member": "Ti_i(+4)", "note": "The O is on or near a site of its own, 1.8 Å from the nearest part of the defect, and has 1 Ti at 1.83 Å and 3 Hf at 2.22 to 2.26 Å.", "r²SCAN": 2.09, "HSE06": 2.21, "PBEsol": 1.99}, {"member": "Ti_i(0)", "note": "The O is on or near a site of its own, 2.1 Å from the nearest part of the defect, and has 1 Ti at 2.06 Å and 3 Hf at 2.09 to 2.16 Å. In the search for starts, another spin was too close to this closed shell to tell which is lower.", "r²SCAN": 0.37, "HSE06": 0.35, "PBEsol": 0.44}, {"member": "W_i(+2)", "note": "The O is on or near a site of its own, 2.2 Å from the nearest part of the defect, and has 1 W at 2.16 Å, 4 Hf at 2.18 to 2.82 Å and 1 O at 2.60 Å.", "r²SCAN": 0.83, "HSE06": 0.83, "PBEsol": 0.85}, {"member": "W_i(+4)", "note": "The O is on or near a site of its own, 2.2 Å from the nearest part of the defect, and has 1 W at 2.17 Å, 3 Hf at 2.19 to 2.25 Å and 3 O at 2.41 to 2.63 Å. In the search for starts, another spin was too close to this closed shell to tell which is lower.", "r²SCAN": 1.21, "HSE06": 1.25, "PBEsol": 1.19}, {"member": "W_i(0)", "note": "The O is on or near a site of its own, 2.2 Å from the nearest part of the defect, and has 3 Hf at 2.13 to 2.17 Å and 1 W at 2.17 Å. In the search for starts, another spin was too close to this closed shell to tell which is lower.", "r²SCAN": 0.49, "HSE06": 0.5, "PBEsol": 0.57}], "agreement": {"margin": 0.1, "all methods": {"on_each_member's_sign": {"agree": 37, "disagree": 0}, "on_each_pair's_order": {"agree": 605, "disagree": 1, "too_close_to_tell": 60}}, "HSE06 against r²SCAN": {"on_each_member's_sign": {"agree": 37, "disagree": 0}, "on_each_pair's_order": {"agree": 610, "disagree": 0, "too_close_to_tell": 56}, "mean_difference": 0.0338, "mean_absolute_difference_as_percent_of_the_mean_size": 3.6, "mean_absolute_difference_in_changes_between_members_as_percent_of_their_mean_size": 5.6}, "PBEsol against r²SCAN": {"on_each_member's_sign": {"agree": 37, "disagree": 0}, "on_each_pair's_order": {"agree": 610, "disagree": 0, "too_close_to_tell": 56}, "mean_difference": 0.000811, "mean_absolute_difference_as_percent_of_the_mean_size": 4.8, "mean_absolute_difference_in_changes_between_members_as_percent_of_their_mean_size": 8.0}}}, {"quantity": "the Hf 4f shift of the defect's own Hf, or else of the one whose bonds it changes most, or if our count of bonds finds none, of the one within 5.5 Å that has the largest initial-state shift, against its own site in the perfect crystal (or, if it's on none, the mean of the sites), in eV", "methods_and_checks": ["Each is a ΔSCF shift in VASP, with a whole core hole, on r²SCAN's structure in a cell of 144 sites, and is positive for a higher binding energy. A small v is a vacancy. This method missed its lab check: r²SCAN's shifts of hosts' atoms were a mean 56% off those measured for the same bonds at surfaces, at interfaces and in films, mostly too large at charged defects and too small at neutral ones, and its shifts of guests were 89% off. That of Si–H in silicon had the wrong sign, and no metal's line was checked. In our tests on a few gas molecules, this PAW file for Hf, with its frozen core, made Hf 4f shifts from the HfO₂ molecule's line about 0.3 eV (19%) larger than all-electron ΔSCF's in PySCF."], "members": [{"member": "Ag_i(+1)", "note": "The Hf is on or near a site of its own, 2.6 Å from the nearest part of the defect, and has 7 O at 2.07 to 2.24 Å and 1 Ag at 2.65 Å.", "r²SCAN": 0.28, "HSE06": 0.31, "PBEsol": 0.25}, {"member": "Ag_i(+3)", "note": "The Hf is on or near a site of its own, 2.6 Å from the nearest part of the defect, and has 7 O at 2.02 to 2.25 Å and 1 Ag at 2.63 Å.", "r²SCAN": 0.74, "HSE06": 0.79, "PBEsol": 0.68}, {"member": "Au_i(+1)", "note": "The Hf is on or near a site of its own, 2.7 Å from the nearest part of the defect, and has 7 O at 2.06 to 2.25 Å and 1 Au at 2.65 Å.", "r²SCAN": 0.27, "HSE06": 0.29, "PBEsol": 0.24}, {"member": "Au_i(+3)", "note": "The Hf is on or near a site of its own, 2.6 Å from the nearest part of the defect, and has 7 O at 2.01 to 2.28 Å and 1 Au at 2.64 Å.", "r²SCAN": 0.75, "HSE06": 0.79, "PBEsol": 0.69}, {"member": "B_i(+1)", "note": "The Hf is on or near a site of its own, 2.6 Å from the nearest part of the defect, and has 7 O at 2.04 to 2.19 Å and 1 B at 2.57 Å. Another Hf's initial-state shift in r²SCAN is the other way, -0.30 eV against this one's +0.46.", "r²SCAN": 0.39, "HSE06": 0.43, "PBEsol": 0.36}, {"member": "B_i(+3)", "note": "The Hf is on or near a site of its own, 2.4 Å from the nearest part of the defect, and has 7 O at 2.02 to 2.28 Å and 1 B at 2.36 Å.", "r²SCAN": 0.97, "HSE06": 1.0, "PBEsol": 0.92}, {"member": "B_i(-1)", "note": "The Hf is on or near a site of its own, 2.3 Å from the nearest part of the defect, and has 7 O at 2.12 to 2.27 Å and 1 B at 2.31 Å. With the hole the far atoms feel only part of the charge that they do of a hole in the perfect crystal (72% in r²SCAN and 73% in PBEsol). So some charge may have fallen towards that hole, or another final state may lie close by, and this shift is less sure.", "r²SCAN": -1.17, "HSE06": -1.25, "PBEsol": -1.04}, {"member": "C_i(+2)", "note": "The Hf is on or near a site of its own, 2.6 Å from the nearest part of the defect, and has 7 O at 2.02 to 2.25 Å and 1 C at 2.62 Å.", "r²SCAN": 0.8, "HSE06": 0.83, "PBEsol": 0.75}, {"member": "C_i(+4)", "note": "The Hf is on or near a site of its own, 2.7 Å from the nearest part of the defect, and has 7 O at 2.06 to 2.27 Å and 1 C at 2.66 Å.", "r²SCAN": 1.1, "HSE06": 1.13, "PBEsol": 1.06}, {"member": "Co_i(-1)", "note": "The Hf is on or near a site of its own, 2.6 Å from the nearest part of the defect, and has 7 O at 2.04 to 2.35 Å and 1 Co at 2.57 Å. With the hole the far atoms feel only part of the charge that they do of a hole in the perfect crystal (72% in r²SCAN). So some charge may have fallen towards that hole, or another final state may lie close by, and this shift is less sure.", "r²SCAN": -1.06, "HSE06": -1.18, "PBEsol": -0.9}, {"member": "Cu_i(+1)", "note": "The Hf is on or near a site of its own, 2.7 Å from the nearest part of the defect, and has 7 O at 2.09 to 2.22 Å and 1 Cu at 2.67 Å.", "r²SCAN": 0.22, "HSE06": 0.25, "PBEsol": 0.22}, {"member": "Cu_i(+3)", "note": "The Hf is on or near a site of its own, 2.6 Å from the nearest part of the defect, and has 7 O at 2.03 to 2.21 Å and 1 Cu at 2.58 Å.", "r²SCAN": 0.7, "HSE06": 0.76, "PBEsol": 0.63}, {"member": "Cu_i(-1)", "note": "The Hf is on or near a site of its own, 2.5 Å from the nearest part of the defect, and has 7 O at 2.09 to 2.31 Å and 1 Cu at 2.54 Å.", "r²SCAN": -1.25, "HSE06": -1.38, "PBEsol": -1.08}, {"member": "F_i(-1)", "note": "The Hf is on or near a site of its own, 2.1 Å from the nearest part of the defect, and has 7 O at 2.05 to 2.29 Å and 1 F at 2.14 Å. A list of an atom's neighbours stops at twelve or fourteen, and may skip mere contacts, so more atoms can lie within its range of lengths.", "r²SCAN": -0.18, "HSE06": -0.19, "PBEsol": -0.18}, {"member": "H_i(+1)", "note": "The Hf is on or near a site of its own, 2.3 Å from the nearest part of the defect, and has 7 O at 2.07 to 2.18 Å and 1 H at 2.35 Å.", "r²SCAN": 0.37, "HSE06": 0.38, "PBEsol": 0.35}, {"member": "H_i(-1)", "note": "The Hf is on or near a site of its own, 2.0 Å from the nearest part of the defect, and has 1 H at 1.99 Å and 7 O at 2.05 to 2.31 Å.", "r²SCAN": -0.53, "HSE06": -0.56, "PBEsol": -0.51}, {"member": "Ir_i(+1)", "note": "The Hf is on or near a site of its own, 2.5 Å from the nearest part of the defect, and has 7 O at 2.08 to 2.24 Å and 1 Ir at 2.54 Å.", "r²SCAN": -0.05, "HSE06": -0.04, "PBEsol": -0.04}, {"member": "Ir_i(+3)", "note": "The Hf is on or near a site of its own, 2.6 Å from the nearest part of the defect, and has 7 O at 2.03 to 2.29 Å and 1 Ir at 2.60 Å.", "r²SCAN": 0.46, "HSE06": 0.5, "PBEsol": 0.42}, {"member": "Ir_i(-1)", "note": "The Hf is on or near a site of its own, 2.6 Å from the nearest part of the defect, and has 7 O at 2.05 to 2.37 Å and 1 Ir at 2.63 Å. With the hole the far atoms feel only part of the charge that they do of a hole in the perfect crystal (69% in r²SCAN and 70% in PBEsol). So some charge may have fallen towards that hole, or another final state may lie close by, and this shift is less sure.", "r²SCAN": -0.76, "HSE06": -0.8, "PBEsol": -0.7}, {"member": "Li_i(+1)", "note": "The Hf is on or near a site of its own, 2.6 Å from the nearest part of the defect, and has 7 O at 2.10 to 2.22 Å and 1 Li at 2.60 Å.", "r²SCAN": 0.26, "HSE06": 0.26, "PBEsol": 0.24}, {"member": "N_i(+1)", "note": "The Hf is on or near a site of its own, 2.4 Å from the nearest part of the defect, and has 7 O at 2.05 to 2.30 Å and 1 N at 2.45 Å.", "r²SCAN": 0.12, "HSE06": 0.12, "PBEsol": 0.11}, {"member": "N_i(+3)", "note": "The Hf is on or near a site of its own, 2.7 Å from the nearest part of the defect, and has 7 O at 1.99 to 2.30 Å and 1 N at 2.67 Å.", "r²SCAN": 1.01, "HSE06": 1.09, "PBEsol": 0.95}, {"member": "N_i(-1)", "note": "The Hf is on or near a site of its own, 2.1 Å from the nearest part of the defect, and has 1 N at 2.09 Å and 7 O at 2.10 to 2.30 Å. The site of O that holds N and O is of kind 2 of 2, which has 3 Hf at 2.04 to 2.14 Å in the perfect crystal.", "r²SCAN": -0.54, "HSE06": -0.56, "PBEsol": -0.52}, {"member": "Ni_i(+2)", "note": "The Hf is on or near a site of its own, 2.5 Å from the nearest part of the defect, and has 7 O at 2.06 to 2.21 Å and 1 Ni at 2.52 Å.", "r²SCAN": 0.37, "HSE06": 0.45, "PBEsol": 0.33}, {"member": "Ni_i(0)", "note": "The Hf is on or near a site of its own, 2.6 Å from the nearest part of the defect, and has 7 O at 2.05 to 2.32 Å and 1 Ni at 2.59 Å.", "r²SCAN": -0.49, "HSE06": -0.5, "PBEsol": -0.41}, {"member": "Rh_i(+1)", "note": "The Hf is on or near a site of its own, 2.5 Å from the nearest part of the defect, and has 7 O at 2.08 to 2.24 Å and 1 Rh at 2.51 Å.", "r²SCAN": -0.02, "HSE06": 0.0, "PBEsol": -0.02}, {"member": "Rh_i(+3)", "note": "The Hf is on or near a site of its own, 2.6 Å from the nearest part of the defect, and has 7 O at 2.03 to 2.29 Å and 1 Rh at 2.59 Å.", "r²SCAN": 0.51, "HSE06": 0.55, "PBEsol": 0.45}, {"member": "Rh_i(-1)", "note": "The Hf is on or near a site of its own, 2.7 Å from the nearest part of the defect, and has 7 O at 2.10 to 2.30 Å and 1 Rh at 2.71 Å.", "r²SCAN": -0.8, "HSE06": -0.87, "PBEsol": -0.7}, {"member": "Ru_i(0)", "note": "The Hf is on or near a site of its own, 2.5 Å from the nearest part of the defect, and has 7 O at 2.13 to 2.26 Å and 1 Ru at 2.46 Å. With the hole the far atoms feel only part of the charge that they do of a hole in the perfect crystal (62% in r²SCAN, 63% in HSE06 and 62% in PBEsol). So some charge may have fallen towards that hole, or another final state may lie close by, and this shift is less sure.", "r²SCAN": -0.7, "HSE06": -0.71, "PBEsol": -0.62}, {"member": "Ta_i(+1)", "note": "The Hf is on or near a site of its own, 2.6 Å from the nearest part of the defect, and has 7 O at 2.05 to 2.32 Å and 1 Ta at 2.57 Å. With the hole the far atoms feel only part of the charge that they do of a hole in the perfect crystal (64% in r²SCAN, 64% in HSE06 and 61% in PBEsol). So some charge may have fallen towards that hole, or another final state may lie close by, and this shift is less sure.", "r²SCAN": -1.3, "HSE06": -1.38, "PBEsol": -1.14}, {"member": "Ta_i(+3)", "note": "The Hf is on or near a site of its own, 2.5 Å from the nearest part of the defect, and has 7 O at 2.03 to 2.33 Å and 1 Ta at 2.52 Å. Another Hf's initial-state shift in r²SCAN is the other way, +0.72 eV against this one's -0.27. In the search for starts, another spin was too close to this closed shell to tell which is lower. With the hole the far atoms feel only part of the charge that they do of a hole in the perfect crystal (72% in r²SCAN, 69% in HSE06 and 71% in PBEsol). So some charge may have fallen towards that hole, or another final state may lie close by, and this shift is less sure.", "r²SCAN": -0.82, "HSE06": -0.85, "PBEsol": -0.68}, {"member": "Ti_i(+2)", "note": "The Hf is on or near a site of its own, 2.5 Å from the nearest part of the defect, and has 7 O at 2.07 to 2.25 Å and 1 Ti at 2.53 Å. In the search for starts, another spin was too close to this closed shell to tell which is lower. With the hole the far atoms feel only part of the charge that they do of a hole in the perfect crystal (60% in r²SCAN, 62% in HSE06 and 60% in PBEsol). So some charge may have fallen towards that hole, or another final state may lie close by, and this shift is less sure.", "r²SCAN": -0.43, "HSE06": -0.36, "PBEsol": -0.4}, {"member": "Ti_i(+4)", "note": "The Hf is on or near a site of its own, 2.6 Å from the nearest part of the defect, and has 7 O at 1.96 to 2.38 Å and 1 Ti at 2.62 Å.", "r²SCAN": 0.97, "HSE06": 1.0, "PBEsol": 0.9}, {"member": "W_i(+2)", "note": "The Hf is on or near a site of its own, 2.5 Å from the nearest part of the defect, and has 7 O at 2.04 to 2.31 Å and 1 W at 2.55 Å. Another Hf's initial-state shift in r²SCAN is the other way, +0.58 eV against this one's -0.28. With the hole the far atoms feel only part of the charge that they do of a hole in the perfect crystal (71% in r²SCAN and 70% in PBEsol). So some charge may have fallen towards that hole, or another final state may lie close by, and this shift is less sure.", "r²SCAN": -0.72, "HSE06": -0.73, "PBEsol": -0.64}, {"member": "W_i(+4)", "note": "The Hf is on or near a site of its own, 2.5 Å from the nearest part of the defect, and has 7 O at 2.01 to 2.34 Å and 1 W at 2.51 Å. In the search for starts, another spin was too close to this closed shell to tell which is lower.", "r²SCAN": -0.19, "HSE06": -0.12, "PBEsol": -0.16}], "agreement": {"margin": 0.1, "all methods": {"on_each_member's_sign": {"agree": 33, "disagree": 0, "too_close_to_tell": 2}, "on_each_pair's_order": {"agree": 540, "disagree": 0, "too_close_to_tell": 55}}, "HSE06 against r²SCAN": {"on_each_member's_sign": {"agree": 33, "disagree": 0, "too_close_to_tell": 2}, "on_each_pair's_order": {"agree": 546, "disagree": 0, "too_close_to_tell": 49}, "mean_difference": 0.00486, "mean_absolute_difference_as_percent_of_the_mean_size": 6.8, "mean_absolute_difference_in_changes_between_members_as_percent_of_their_mean_size": 7.0}, "PBEsol against r²SCAN": {"on_each_member's_sign": {"agree": 33, "disagree": 0, "too_close_to_tell": 2}, "on_each_pair's_order": {"agree": 543, "disagree": 0, "too_close_to_tell": 52}, "mean_difference": 0.0151, "mean_absolute_difference_as_percent_of_the_mean_size": 9.4, "mean_absolute_difference_in_changes_between_members_as_percent_of_their_mean_size": 9.9}}}]}